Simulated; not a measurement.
{"formula": "VFe4AlSi2", "space_group": "R-3m", "property": "effective masses", "method": {"name": "r²SCAN without spin–orbit coupling or phonons, as the bare bands' conductivity masses, averaged over each edge's carriers at 300 K", "program": "The DFT code and BoltzTraP2 26.3.1"}, "notes": ["A carrier's mass is the harmonic mean over directions.", "The distance to the next band is the least at one k-point, among the states within 0.1 eV of the edge.", "Coordinates of k are in the reciprocal axes of the conventional cell.", "The remaining notes are on the crystal's structure and ground state.", "In an intermetallic compound, boride, carbide or silicide of a transition metal, the gap in r²SCAN can be too wide as well as too narrow."], "caution": "Some of these results are doubtful; see the notes after them.", "structure": {"cell": {"a": 3.92, "c": 19.24}, "sites": [["V", "3a", 0, 0, 0], ["Fe", "6c", 0, 0, 0.1236], ["Fe", "6c", 0, 0, 0.3732], ["Al", "3b", 0, 0, 0.5], ["Si", "6c", 0, 0, 0.2486]], "relaxed_in": "r²SCAN", "starting_structure": "a guess, made by putting other elements into another crystal's structure, and relaxing or resizing it with learned potentials"}, "values": {"electron_mass_mₑ": 3.7, "electron_masses_by_direction_mₑ": {"in the ab plane": 3.7, "along c": 3.7}, "electron_density_of_states_mass_mₑ": 12, "effective_density_of_conduction_states_at_300_K_per_cm3": 1e+21, "conduction_bottom_at": "zone-boundary point k = (0, 0.5, 1)", "distance_to_the_next_conduction_band_eV": 0.0, "hole_mass_mₑ": 0.7, "hole_masses_by_direction_mₑ": {"in the ab plane": 0.69, "along c": 0.72}, "hole_density_of_states_mass_mₑ": 1.2, "effective_density_of_valence_states_at_300_K_per_cm3": 3.2e+19, "valence_top_at": "Γ", "distance_to_the_next_valence_band_eV": 0.0}, "ground_state": {"method": "r²SCAN", "program": "dft", "energy_above_hull_meV_per_atom": 0, "magnetic_order": "none"}, "notes_on_the_results": {"notes": ["The gap of these bands, 0.68 eV, is well under HSE06's with spin–orbit coupling, 1.41, but HSE06 can overstate the gaps of such compounds, so either may be the nearer."], "on_the_method": {"known_error": "We have no test on bands as narrow as its electrons', whose masses depend strongly on the functional, and whose real carriers often hop as small polarons."}}, "run_times": {"this_property": ["r²SCAN single point with band energies, 5 runs (8 atoms, 256 k-points): from 11 s (bands at 88 k-points) to 18 s (bands at 320 k-points) on 4 vCPUs (AMD EPYC), summing to 78 s.", "BoltzTraP2, band interpolation and Boltzmann transport (8 atoms, 8 bands, 470 irreducible k-points): 19 s on 4 vCPUs (AMD EPYC).", "Together these used 6.5 vCPU-minutes."]}}